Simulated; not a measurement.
{"material": "I4/mcm Cr₅B₃(001) on P4₂/nmc ZrO₂(100)", "family": "metals on semiconductors and insulators", "design": {"substrate": "ZrO2 P4_2/nmc", "film": "Cr5B3", "fit": 1}, "method": "One abrupt interface between two stoichiometric slabs in vacuum, at 0 K, with the film strained to the substrate. Indices are on the axes of each space group's standard setting. Each crystal was relaxed beforehand in r²SCAN+rVV10 in VASP. The learned potential PET-MAD ranked its faces and endings, and with D3 chose the arrangement, and but for magnetic metals and some other magnets set the film's thinning and inner displacements and each slab's far face, which DFT holds as they are. r²SCAN+rVV10 in our DFT code (PAW, 480 eV, dipole correction) relaxed up to 6 Å on each side of the interface, and the same atoms of each slab alone, for up to three pairs of endings. The values are those of the pair with the highest work of separation less the cost of its two cuts, which is the potential's less what the bare slabs gain in DFT. Band edges are those of the unstrained bulk crystals in HSE06, plus any spin–orbit shift from r²SCAN in VASP, lined up by the atoms' potentials in each slab's middle, and followed to the interface along any field there.", "check_against_measurements": {"summary": "The barriers were compared with published measurements on 249 pairs, whatever face was measured and with a pair's two barriers related by its measured gap, and were 0.45 eV off for electrons and 0.53 for holes (root mean square), with the largest misses on wide gaps. Their differences between two substrates under one metal beat predicting none, though for electrons only narrowly without the gaps of over 5 eV, but those between two metals on one substrate didn't: they were 0.44 eV off against 0.38, though 70% of those measured at 0.2 eV or more had the right sign. The works were compared with those of 62 pairs, mostly from liquid drops on ceramics or glass and then raised by 28% (the median by which the solid metals' calculated surface energies exceed their liquids' measured surface tensions), and were 0.76 J/m² too high on average, most of all on nitrides, SiC and diamond, and their differences were worse than predicting none (1.04 against 0.54 J/m²). The dipole is unchecked. Where two metals' barriers were calculated to differ by 0.65 eV or more, the measured difference was typically a third of that, so a ranking of metals is the calculation's, and may not hold in real contacts. The 25 electron barriers that were calculated at 0.6 eV or less, with 1.5 eV or more for holes, were 0.5 eV too low on average. About a fifth of the library was added after this comparison: most of its magnets, ordered alloys and semimetals, every crystal of over 24 atoms, and those with Pr, Nd or a noble gas. Eleven electron barriers with those metals, seven of them Cr's, were then 0.77 eV off, or 0.43 without Cr on BN, which was 2.2 eV too low. Three more were stopped unfinished.", "properties": {"electron barrier": {"bar": "missed, with an error in a change of substrate of 0.63 eV, against a bar of 0.40 and 1.31 for predicting no change", "least_change_taken_as_resolved": "0.65 eV"}, "hole barrier": {"bar": "missed, with an error in a change of substrate of 0.80 eV, against a bar of 0.40 and 1.71 for predicting no change", "least_change_taken_as_resolved": "0.8 eV"}}, "failed": {"a barrier's change between two metals on one substrate": "an error of 0.44 eV, against a bar of 0.40 and 0.38 for predicting no change", "work of separation": "an error in a change of 1.04 J/m², against a bar of 0.45 and 0.54 for predicting no change"}}, "known_limit": "Against measurements of liquid metals on crystals with a gap, this method's works of separation did worse than predicting no change. They are those of ideal, clean faces, and can be many times the measured ones, above all on diamond, SiC and nitrides.", "warnings": ["Nothing tests how far the two crystals would react in time, or whether this interface could be grown. Other faces, endings or oxygen contents can give very different values."], "substrate": {"formula": "ZrO2", "space_group": "P4_2/nmc", "lattice_lengths_A": [3.596, 3.596, 5.201], "face": "(100)", "cells_in_the_ending": 1, "outer_planes_before_relaxing": "ZrO₂, ZrO₂ at 1.8 Å", "on_the_relaxed_bare_face": "each element's outermost atom lies at a depth of 0.0 Å for O and 0.3 Å for Zr", "hse06_gap_eV": 5.69, "r2scan_rvv10_gap_without_spin_orbit_coupling_eV": 4.58, "spin_orbit_coupling_included": true, "bare_ionisation_energy_eV": 7.11, "bare_electron_affinity_eV": 1.42}, "film": {"formula": "Cr5B3", "space_group": "I4/mcm", "lattice_lengths_A": [5.404, 5.404, 9.836], "face": "(001)", "cells_in_the_ending": 1, "outer_planes_before_relaxing": "Cr₄, Cr₂B₄ at 1.4 Å, Cr₄ at 2.9 Å", "on_the_relaxed_bare_face": "each element's outermost atom lies at a depth of 0.0 Å for Cr and 1.4 Å for B", "note": "The lattice lengths are the unstrained crystal's, and the bare levels the strained film's.", "bare_work_function_eV": 4.48}, "fit": "2 cells of Cr₅B₃(001) on 3 of ZrO₂(100), with [100] along [001], in 56.1 Å² and 195 atoms; the film is strained by −0.2% and −3.8% in the plane and +1.5% along its normal", "values": {"electron_barrier_eV": 1.47, "hole_barrier_eV": 4.22, "work_of_separation_J_per_m2": 2.61, "shortest_distance_across_A": 1.98, "interface_dipole_eV": 1.59}, "standard_errors": {}, "definitions": {"electron_barrier_eV": "The substrate's conduction edge less the Fermi level.", "hole_barrier_eV": "The Fermi level less the substrate's valence edge.", "work_of_separation_J_per_m2": "The energy to part the interface into two relaxed slabs, with the film still strained.", "shortest_distance_across_A": "The shortest distance between an atom of the substrate and one of the film.", "interface_dipole_eV": "How far joining raises the film's levels against the substrate's, from where a common vacuum level puts them."}, "search": ["the learned potential PET-MAD, with D3's dispersion, relaxed 30 placings of 3 pairs of endings, and has a work of separation of 2.94 J/m² for this one", "ZrO₂ ends, before relaxing and in one cell of its face, in ZrO₂, ZrO₂ at 1.8 Å", "Cr₅B₃ ends, before relaxing and in one cell of its face, in Cr₄, Cr₂B₄ at 1.4 Å, Cr₄ at 2.9 Å"], "other_endings": ["in the same DFT with Cr₅B₃ ending in B, Cr₄ at 1.0 Å, Cr₂B₄ at 2.5 Å (the cut goes through a plane of B₂, and leaves it partly filled, with B), which ranks 0.71 J/m² behind: electron barrier 1.37 eV, hole barrier 4.32 eV, dipole +2.24 eV and work of separation 1.97 J/m², with a bare work function of 5.03 eV for Cr₅B₃ and B–O nearest across (its joined cell's furthest atom, of O, moved 0.56 Å)", "in the same DFT with Cr₅B₃ ending in B₂, Cr₄ at 1.0 Å, Cr₂B₄ at 2.5 Å, which ranks 1.06 J/m² behind: electron barrier 1.57 eV, hole barrier 4.12 eV, dipole +2.50 eV and work of separation 1.52 J/m², with a bare work function of 5.49 eV for Cr₅B₃ and B–O nearest across (its joined cell's furthest atom, of O, moved 0.85 Å)"], "bonding": "shortest distance across 1.98 Å (Cr–O, the film's atom first); contacts within 1.17 times their covalent radii and 0.7 Å of both atoms' shortest: Cr–O 14.3 per nm² at 1.98–2.22 Å, Cr–Zr 8.9 per nm² at 2.62–3.19 Å", "structure": {"cell_A": [[0.0, 5.201, 0.0], [-10.788, 0.0, 0.0], [0.0, 0.0, 48.0]], "symbols": "Zr O O Zr O O Zr O O Zr O O Zr O O Zr O O Zr O O Zr O O Zr O O Zr O O Zr O O Zr O O Zr O O Zr O O Zr O O Zr O O Zr O O Zr O O Zr O O Zr O O Zr O O Zr O O Zr O O Zr O O Zr O O Zr O O Zr O O Zr O O Zr O O Zr O O Zr O O Zr O O Zr O O B B Cr Cr Cr Cr Cr Cr B B B B Cr Cr Cr Cr B B Cr Cr Cr Cr Cr Cr B B B B Cr Cr Cr Cr B B Cr Cr Cr Cr Cr Cr B B B B Cr Cr Cr Cr B B Cr Cr Cr Cr Cr Cr B B B B Cr Cr Cr Cr B B Cr Cr Cr Cr Cr Cr B B B B Cr Cr Cr Cr B B Cr Cr Cr Cr Cr Cr B B B B Cr Cr Cr Cr", "substrate_atoms": 99, "positions_from_the_learned_potential_A": [[-7.19, 2.11, 7.49], [-5.39, 0.98, 7.15], [-5.39, 3.43, 7.21], [-5.39, 4.76, 8.76], [-7.19, 0.75, 9.01], [-7.19, 3.39, 9.04], [-7.19, 2.55, 10.98], [-5.39, 1.6, 10.98], [-5.4, 4.19, 10.82], [-5.39, 0.0, 12.66], [-7.19, 1.04, 12.66], [-7.19, 3.64, 12.66], [-7.19, 2.6, 14.46], [-5.39, 1.56, 14.46], [-5.39, 4.16, 14.46], [-5.39, 0.0, 16.26], [-7.19, 1.04, 16.26], [-7.19, 3.64, 16.26], [-7.19, 2.6, 18.06], [-5.39, 1.56, 18.06], [-5.39, 4.16, 18.06], [-5.39, 0.0, 19.86], [-7.19, 1.04, 19.86], [-7.19, 3.64, 19.86], [-7.14, 2.56, 21.6], [-5.32, 1.51, 21.68], [-5.49, 4.11, 21.68], [-5.36, 5.0, 23.54], [-7.14, 1.01, 23.28], [-7.37, 3.69, 23.46], [-7.22, 2.34, 25.01], [-5.59, 1.1, 25.29], [-5.38, 3.69, 25.22], [-3.6, 2.11, 7.49], [-1.8, 0.98, 7.15], [-1.8, 3.43, 7.21], [-1.8, 4.76, 8.76], [-3.59, 0.75, 9.01], [-3.6, 3.39, 9.04], [-3.59, 2.55, 10.98], [-1.8, 1.6, 10.98], [-1.8, 4.19, 10.82], [-1.8, 0.0, 12.66], [-3.6, 1.04, 12.66], [-3.6, 3.64, 12.66], [-3.6, 2.6, 14.46], [-1.8, 1.56, 14.46], [-1.8, 4.16, 14.46], [-1.8, 0.0, 16.26], [-3.6, 1.04, 16.26], [-3.6, 3.64, 16.26], [-3.6, 2.6, 18.06], [-1.8, 1.56, 18.06], [-1.8, 4.16, 18.06], [-1.8, 0.0, 19.86], [-3.6, 1.04, 19.86], [-3.6, 3.64, 19.86], [-3.56, 2.57, 21.56], [-1.82, 1.6, 21.5], [-1.68, 4.17, 21.77], [-1.79, 4.79, 23.8], [-3.5, 0.85, 23.65], [-3.63, 3.55, 23.41], [-3.79, 2.31, 25.18], [-1.46, 0.67, 25.67], [-1.86, 3.22, 25.22], [-0.0, 2.11, 7.49], [-8.99, 0.98, 7.15], [-8.99, 3.43, 7.21], [-8.99, 4.76, 8.76], [-10.79, 0.75, 9.01], [-0.0, 3.39, 9.04], [-10.78, 2.55, 10.98], [-8.99, 1.6, 10.98], [-8.99, 4.19, 10.82], [-8.99, 0.0, 12.66], [0.0, 1.04, 12.66], [0.0, 3.64, 12.66], [0.0, 2.6, 14.46], [-8.99, 1.56, 14.46], [-8.99, 4.16, 14.46], [-8.99, 0.0, 16.26], [0.0, 1.04, 16.26], [0.0, 3.64, 16.26], [0.0, 2.6, 18.06], [-8.99, 1.56, 18.06], [-8.99, 4.16, 18.06], [-8.99, 0.0, 19.86], [0.0, 1.04, 19.86], [0.0, 3.64, 19.86], [-0.06, 2.59, 21.61], [-9.02, 1.48, 21.72], [-9.01, 4.06, 21.58], [-9.02, 5.2, 23.27], [-0.14, 0.97, 23.41], [-10.58, 3.61, 23.6], [-10.73, 2.2, 25.16], [-8.89, 1.01, 25.19], [-8.93, 3.58, 25.96], [-4.01, 2.07, 40.85], [-1.31, 4.67, 40.85], [-3.05, 0.39, 40.22], [-5.74, 1.15, 40.22], [-4.97, 3.75, 40.22], [-2.27, 2.99, 40.22], [-1.31, 4.67, 38.66], [-4.01, 2.07, 38.66], [-6.08, 2.67, 38.78], [-1.94, 1.46, 38.78], [-3.38, 4.06, 38.78], [-4.64, 0.07, 38.78], [-4.93, 3.78, 37.27], [-2.24, 2.95, 37.27], [-3.08, 0.35, 37.27], [-5.78, 1.18, 37.27], [-1.31, 4.67, 36.25], [-4.01, 2.07, 36.24], [-5.78, 2.95, 35.21], [-3.08, 3.78, 35.21], [-2.24, 1.18, 35.21], [-4.93, 0.35, 35.21], [-4.01, 2.07, 33.75], [-1.31, 4.67, 33.75], [-3.37, 0.08, 33.75], [-4.65, 4.05, 33.75], [-6.07, 1.45, 33.75], [-1.95, 2.68, 33.75], [-2.24, 1.18, 32.29], [-4.93, 0.35, 32.29], [-5.78, 2.95, 32.29], [-3.08, 3.78, 32.29], [-4.02, 2.07, 31.33], [-1.34, 4.66, 31.26], [-3.11, 0.39, 30.2], [-5.73, 1.19, 30.2], [-4.92, 3.75, 30.18], [-2.3, 2.96, 30.23], [-6.69, 4.67, 28.74], [-4.0, 2.09, 28.39], [-6.07, 2.66, 28.7], [-1.98, 1.51, 28.77], [-3.39, 4.08, 28.66], [-4.62, 0.09, 28.68], [-5.04, 3.84, 27.21], [-2.07, 3.12, 27.26], [-2.88, 0.4, 27.23], [-5.79, 1.14, 27.25], [-9.4, 2.07, 40.85], [-6.7, 4.67, 40.85], [-8.44, 0.39, 40.22], [-0.35, 1.15, 40.22], [-10.37, 3.75, 40.22], [-7.67, 2.99, 40.22], [-6.71, 4.67, 38.66], [-9.4, 2.07, 38.66], [-0.68, 2.67, 38.78], [-7.34, 1.46, 38.78], [-8.77, 4.06, 38.78], [-10.03, 0.07, 38.78], [-10.33, 3.78, 37.27], [-7.63, 2.95, 37.27], [-8.48, 0.35, 37.27], [-0.39, 1.18, 37.27], [-6.7, 4.67, 36.25], [-9.4, 2.07, 36.24], [-0.39, 2.95, 35.21], [-8.48, 3.78, 35.21], [-7.63, 1.18, 35.21], [-10.33, 0.35, 35.21], [-9.4, 2.07, 33.75], [-6.7, 4.67, 33.75], [-8.76, 0.08, 33.75], [-10.04, 4.05, 33.75], [-0.67, 1.45, 33.75], [-7.34, 2.68, 33.75], [-7.63, 1.18, 32.29], [-10.33, 0.35, 32.29], [-0.39, 2.95, 32.29], [-8.48, 3.78, 32.29], [-9.39, 2.07, 31.27], [-6.67, 4.67, 31.24], [-8.44, 0.37, 30.26], [-0.39, 1.18, 30.27], [-10.34, 3.77, 30.27], [-7.6, 2.93, 30.25], [-1.32, 4.66, 28.9], [-9.41, 2.04, 28.81], [-0.68, 2.65, 28.79], [-7.34, 1.43, 28.7], [-8.76, 4.08, 28.88], [-10.02, 0.06, 28.8], [-10.23, 3.69, 27.46], [-7.76, 3.04, 27.46], [-8.6, 0.32, 27.14], [-0.51, 0.98, 27.44]], "relaxed_positions_A": [[-7.19, 2.11, 7.49], [-5.39, 0.98, 7.15], [-5.39, 3.43, 7.21], [-5.39, 4.76, 8.76], [-7.19, 0.75, 9.01], [-7.19, 3.39, 9.04], [-7.19, 2.55, 10.98], [-5.39, 1.6, 10.98], [-5.4, 4.19, 10.82], [-5.39, 0.0, 12.66], [-7.19, 1.04, 12.66], [-7.19, 3.64, 12.66], [-7.19, 2.6, 14.46], [-5.39, 1.56, 14.46], [-5.39, 4.16, 14.46], [-5.39, 0.0, 16.26], [-7.19, 1.04, 16.26], [-7.19, 3.64, 16.26], [-7.19, 2.6, 18.06], [-5.39, 1.56, 18.06], [-5.39, 4.16, 18.06], [-5.39, 0.0, 19.86], [-7.19, 1.04, 19.86], [-7.19, 3.64, 19.86], [-7.15, 2.57, 21.63], [-5.33, 1.56, 21.62], [-5.48, 4.14, 21.68], [-5.33, 5.0, 23.59], [-7.12, 1.01, 23.25], [-7.39, 3.66, 23.48], [-7.26, 2.29, 25.01], [-5.62, 1.09, 25.29], [-5.41, 3.7, 25.24], [-3.6, 2.11, 7.49], [-1.8, 0.98, 7.15], [-1.8, 3.43, 7.21], [-1.8, 4.76, 8.76], [-3.59, 0.75, 9.01], [-3.6, 3.39, 9.04], [-3.59, 2.55, 10.98], [-1.8, 1.6, 10.98], [-1.8, 4.19, 10.82], [-1.8, 0.0, 12.66], [-3.6, 1.04, 12.66], [-3.6, 3.64, 12.66], [-3.6, 2.6, 14.46], [-1.8, 1.56, 14.46], [-1.8, 4.16, 14.46], [-1.8, 0.0, 16.26], [-3.6, 1.04, 16.26], [-3.6, 3.64, 16.26], [-3.6, 2.6, 18.06], [-1.8, 1.56, 18.06], [-1.8, 4.16, 18.06], [-1.8, 0.0, 19.86], [-3.6, 1.04, 19.86], [-3.6, 3.64, 19.86], [-3.56, 2.59, 21.61], [-1.82, 1.63, 21.47], [-1.71, 4.19, 21.77], [-1.79, 4.81, 23.83], [-3.49, 0.9, 23.63], [-3.63, 3.58, 23.45], [-3.8, 2.33, 25.25], [-1.36, 0.63, 25.67], [-1.83, 3.21, 25.22], [-0.0, 2.11, 7.49], [-8.99, 0.98, 7.15], [-8.99, 3.43, 7.21], [-8.99, 4.76, 8.76], [-10.79, 0.75, 9.01], [-0.0, 3.39, 9.04], [-10.78, 2.55, 10.98], [-8.99, 1.6, 10.98], [-8.99, 4.19, 10.82], [-8.99, 0.0, 12.66], [0.0, 1.04, 12.66], [0.0, 3.64, 12.66], [0.0, 2.6, 14.46], [-8.99, 1.56, 14.46], [-8.99, 4.16, 14.46], [-8.99, 0.0, 16.26], [0.0, 1.04, 16.26], [0.0, 3.64, 16.26], [0.0, 2.6, 18.06], [-8.99, 1.56, 18.06], [-8.99, 4.16, 18.06], [-8.99, 0.0, 19.86], [0.0, 1.04, 19.86], [0.0, 3.64, 19.86], [-0.06, 2.6, 21.65], [-9.02, 1.49, 21.7], [-9.01, 4.07, 21.56], [-9.01, 5.19, 23.27], [-0.14, 1.0, 23.36], [-10.59, 3.63, 23.57], [-10.69, 2.2, 25.14], [-8.89, 0.88, 25.2], [-9.01, 3.39, 25.87], [-4.01, 2.17, 40.85], [-1.32, 4.77, 40.85], [-3.05, 0.49, 40.22], [-5.75, 1.25, 40.23], [-4.98, 3.85, 40.22], [-2.28, 3.09, 40.22], [-1.32, 4.77, 38.66], [-4.01, 2.17, 38.66], [-6.08, 2.77, 38.78], [-1.95, 1.56, 38.78], [-3.39, 4.16, 38.78], [-4.64, 0.17, 38.78], [-4.94, 3.88, 37.27], [-2.24, 3.05, 37.27], [-3.09, 0.45, 37.27], [-5.79, 1.28, 37.27], [-1.32, 4.77, 36.25], [-4.01, 2.17, 36.25], [-5.79, 3.05, 35.21], [-3.09, 3.88, 35.21], [-2.24, 1.28, 35.22], [-4.94, 0.45, 35.21], [-4.01, 2.17, 33.75], [-1.32, 4.77, 33.75], [-3.38, 0.18, 33.75], [-4.65, 4.15, 33.75], [-6.07, 1.55, 33.75], [-1.95, 2.78, 33.75], [-2.24, 1.28, 32.29], [-4.94, 0.45, 32.29], [-5.79, 3.05, 32.29], [-3.09, 3.88, 32.29], [-4.02, 2.17, 31.27], [-1.35, 4.77, 31.25], [-3.14, 0.47, 30.2], [-5.75, 1.29, 30.19], [-4.92, 3.86, 30.18], [-2.29, 3.05, 30.22], [-6.71, 4.78, 28.68], [-4.02, 2.17, 28.43], [-6.07, 2.77, 28.68], [-1.99, 1.59, 28.76], [-3.39, 4.16, 28.65], [-4.62, 0.17, 28.65], [-5.03, 3.88, 27.22], [-2.12, 3.17, 27.28], [-2.9, 0.46, 27.27], [-5.79, 1.21, 27.26], [-9.41, 2.17, 40.85], [-6.71, 4.77, 40.85], [-8.45, 0.49, 40.22], [-0.36, 1.25, 40.23], [-10.37, 3.85, 40.22], [-7.67, 3.09, 40.22], [-6.71, 4.77, 38.66], [-9.41, 2.17, 38.66], [-0.69, 2.77, 38.78], [-7.34, 1.56, 38.78], [-8.78, 4.16, 38.78], [-10.04, 0.17, 38.78], [-10.33, 3.88, 37.27], [-7.64, 3.05, 37.27], [-8.48, 0.45, 37.27], [-0.39, 1.28, 37.27], [-6.71, 4.77, 36.25], [-9.41, 2.17, 36.25], [-0.39, 3.05, 35.21], [-8.48, 3.88, 35.21], [-7.64, 1.28, 35.22], [-10.33, 0.45, 35.21], [-9.41, 2.17, 33.75], [-6.71, 4.77, 33.75], [-8.77, 0.18, 33.75], [-10.05, 4.15, 33.75], [-0.68, 1.55, 33.75], [-7.35, 2.78, 33.75], [-7.64, 1.28, 32.29], [-10.33, 0.45, 32.29], [-0.39, 3.05, 32.29], [-8.48, 3.88, 32.29], [-9.4, 2.17, 31.26], [-6.68, 4.77, 31.23], [-8.46, 0.45, 30.26], [-0.42, 1.28, 30.27], [-10.33, 3.88, 30.28], [-7.59, 3.05, 30.24], [-1.31, 4.74, 28.85], [-9.41, 2.14, 28.81], [-0.67, 2.74, 28.75], [-7.34, 1.57, 28.71], [-8.77, 4.2, 28.83], [-10.05, 0.15, 28.79], [-10.21, 3.76, 27.43], [-7.77, 3.15, 27.43], [-8.58, 0.57, 27.34], [-0.52, 1.06, 27.44]], "largest_force_eV_per_A": 0.048}, "run_times": ["structure search with the learned potential PET-MAD and D3 (195 atoms): 658 s on 16 vCPUs (AMD EPYC).", "r²SCAN+rVV10 potentials and edges of a bulk crystal in our DFT code (6 atoms): 4 s on 16 vCPUs (AMD EPYC).", "HSE06 band edges of a bulk crystal in our DFT code (6 atoms): 6 s on 16 vCPUs (AMD EPYC).", "r²SCAN+rVV10 relaxation of a slab in our DFT code, 7 runs (96 to 195 atoms): 82 to 1,540 s each on 16 vCPUs (AMD EPYC).", "r²SCAN+rVV10 single point of a slab in our DFT code, 7 runs (96 to 195 atoms): 93 to 544 s each on 16 vCPUs (AMD EPYC, Intel Xeon)."]}